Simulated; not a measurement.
{"material": "Cmcm YSi(111) on F-43m SiGe(110)", "family": "metals on semiconductors and insulators", "design": {"substrate": "SiGe", "film": "YSi", "fit": 1}, "method": "One abrupt interface between two stoichiometric slabs in vacuum, at 0 K, with the film strained to the substrate. Indices are on the axes of each space group's standard setting. Each crystal was relaxed beforehand in r²SCAN+rVV10 in VASP. The learned potential PET-MAD ranked its faces and endings, and with D3 chose the arrangement, and but for magnetic metals and some other magnets set the film's thinning and inner displacements and each slab's far face, which DFT holds as they are. r²SCAN+rVV10 in our DFT code (PAW, 480 eV, dipole correction) relaxed up to 6 Å on each side of the interface, and the same atoms of each slab alone, for up to three pairs of endings. The values are those of the pair with the highest work of separation less the cost of its two cuts, which is the potential's less what the bare slabs gain in DFT. Band edges are those of the unstrained bulk crystals in HSE06, plus any spin–orbit shift from r²SCAN in VASP, lined up by the atoms' potentials in each slab's middle, and followed to the interface along any field there.", "check_against_measurements": {"summary": "The barriers were compared with published measurements on 249 pairs, whatever face was measured and with a pair's two barriers related by its measured gap, and were 0.45 eV off for electrons and 0.53 for holes (root mean square), with the largest misses on wide gaps. Their differences between two substrates under one metal beat predicting none, though for electrons only narrowly without the gaps of over 5 eV, but those between two metals on one substrate didn't: they were 0.44 eV off against 0.38, though 70% of those measured at 0.2 eV or more had the right sign. The works were compared with those of 62 pairs, mostly from liquid drops on ceramics or glass and then raised by 28% (the median by which the solid metals' calculated surface energies exceed their liquids' measured surface tensions), and were 0.76 J/m² too high on average, most of all on nitrides, SiC and diamond, and their differences were worse than predicting none (1.04 against 0.54 J/m²). The dipole is unchecked. Where two metals' barriers were calculated to differ by 0.65 eV or more, the measured difference was typically a third of that, so a ranking of metals is the calculation's, and may not hold in real contacts. The 25 electron barriers that were calculated at 0.6 eV or less, with 1.5 eV or more for holes, were 0.5 eV too low on average. About a fifth of the library was added after this comparison: most of its magnets, ordered alloys and semimetals, every crystal of over 24 atoms, and those with Pr, Nd or a noble gas. Eleven electron barriers with those metals, seven of them Cr's, were then 0.77 eV off, or 0.43 without Cr on BN, which was 2.2 eV too low. Three more were stopped unfinished.", "properties": {"electron barrier": {"bar": "missed, with an error in a change of substrate of 0.63 eV, against a bar of 0.40 and 1.31 for predicting no change", "least_change_taken_as_resolved": "0.65 eV"}, "hole barrier": {"bar": "missed, with an error in a change of substrate of 0.80 eV, against a bar of 0.40 and 1.71 for predicting no change", "least_change_taken_as_resolved": "0.8 eV"}}, "failed": {"a barrier's change between two metals on one substrate": "an error of 0.44 eV, against a bar of 0.40 and 0.38 for predicting no change", "work of separation": "an error in a change of 1.04 J/m², against a bar of 0.45 and 0.54 for predicting no change"}}, "known_limit": "Against measurements of liquid metals on crystals with a gap, this method's works of separation did worse than predicting no change. They are those of ideal, clean faces, and can be many times the measured ones, above all on diamond, SiC and nitrides. Our DFT code often warns that a k-mesh, which is shifted off Γ, lacks the crystal's symmetry. For 107 bulk crystals with that warning, the HSE06 gaps were within 0.1 eV of VASP's. Its effect on the slabs is untested.", "warnings": ["Nothing tests how far the two crystals would react in time, or whether this interface could be grown. Other faces, endings or oxygen contents can give very different values."], "caution": "Some of these results are doubtful; see the notes after them.", "substrate": {"formula": "SiGe", "space_group": "F-43m", "lattice_lengths_A": [5.53, 5.53, 5.53], "face": "(110)", "cells_in_the_ending": 1, "outer_planes_before_relaxing": "SiGe, SiGe at 2.0 Å", "on_the_relaxed_bare_face": "each element's outermost atom lies at a depth of 0.0 Å for Ge and 0.8 Å for Si", "hse06_gap_eV": 1.01, "r2scan_rvv10_gap_without_spin_orbit_coupling_eV": 0.72, "spin_orbit_coupling_included": true, "bare_ionisation_energy_eV": 5.17, "bare_electron_affinity_eV": 4.16}, "film": {"formula": "YSi", "space_group": "Cmcm", "lattice_lengths_A": [4.276, 10.526, 3.837], "face": "(111)", "cells_in_the_ending": 1, "outer_planes_before_relaxing": "YSi, YSi at 0.9 Å, YSi at 2.8 Å", "on_the_relaxed_bare_face": "each element's outermost atom lies at a depth of 0.0 Å for Si and 0.2 Å for Y", "note": "The lattice lengths are the unstrained crystal's, and the bare levels the strained film's.", "bare_work_function_eV": 3.68}, "fit": "2 cells of YSi(111) on 3 of SiGe(110), with [11-2] along [1-1-2], in 64.9 Å² and 118 atoms; the film is strained by +4.9% and −1.2% in the plane and −0.3% along its normal", "values": {"electron_barrier_eV": 0.9, "hole_barrier_eV": 0.11, "work_of_separation_J_per_m2": 2.21, "shortest_distance_across_A": 2.42, "interface_dipole_eV": -1.38}, "standard_errors": {"electron_barrier_eV": 0.2, "hole_barrier_eV": 0.2, "interface_dipole_eV": 0.2}, "definitions": {"electron_barrier_eV": "The substrate's conduction edge less the Fermi level.", "hole_barrier_eV": "The Fermi level less the substrate's valence edge.", "work_of_separation_J_per_m2": "The energy to part the interface into two relaxed slabs, with the film still strained.", "shortest_distance_across_A": "The shortest distance between an atom of the substrate and one of the film.", "interface_dipole_eV": "How far joining raises the film's levels against the substrate's, from where a common vacuum level puts them.", "standard_errors": "Rough allowances for tied endings, a field in a slab, charge in r²SCAN's bands or a semimetal's gap on the k-mesh. They aren't statistical, and leave out the method's own error."}, "search": ["the learned potential PET-MAD, with D3's dispersion, relaxed 32 placings, and has a work of separation of 2.25 J/m² for this one", "SiGe ends, before relaxing and in one cell of its face, in SiGe, SiGe at 2.0 Å", "YSi ends, before relaxing and in one cell of its face, in YSi, YSi at 0.9 Å, YSi at 2.8 Å", "the far face of SiGe, away from the interface, is capped with hydrogen, which the count of atoms includes"], "other_endings": [], "bonding": "shortest distance across 2.42 Å (Si–Si, the film's atom first); contacts within 1.17 times their covalent radii and 0.7 Å of both atoms' shortest: Si–Si 3.1 per nm² at 2.42 Å, Y–Ge 7.7 per nm² at 2.88–3.39 Å, Y–Si 3.1 per nm² at 2.95–2.99 Å", "structure": {"cell_A": [[3.911, 5.53, 0.0], [-7.821, 5.53, 0.0], [0.0, 0.0, 50.4]], "symbols": "Ge Si Ge Si Ge Si Ge Si Ge Si Ge Si Ge Si Ge Si Ge Si Ge Si Ge Si Ge Si H H Ge Si Ge Si Ge Si Ge Si Ge Si Ge Si Ge Si Ge Si Ge Si Ge Si Ge Si Ge Si H H Ge Si Ge Si Ge Si Ge Si Ge Si Ge Si Ge Si Ge Si Ge Si Ge Si Ge Si Ge Si H H Si Y Y Si Si Y Y Si Si Y Y Si Si Y Y Si Si Y Y Si Si Y Y Si Si Y Y Si Si Y Y Si Si Y Y Si Si Y Y Si", "substrate_atoms": 78, "positions_from_the_learned_potential_A": [[-1.95, 8.28, 8.15], [0.01, 6.93, 8.13], [-3.9, 5.53, 10.07], [-5.86, 4.15, 10.07], [-1.95, 8.3, 12.02], [-3.91, 6.91, 12.02], [-3.91, 5.53, 13.98], [-1.96, 9.68, 13.98], [-1.96, 8.3, 15.93], [-3.91, 6.91, 15.93], [-3.91, 11.06, 17.89], [-1.96, 9.68, 17.89], [-1.96, 8.3, 19.84], [-3.91, 6.91, 19.84], [-3.91, 5.53, 21.8], [-1.96, 9.68, 21.8], [-1.96, 8.3, 23.75], [-3.91, 6.91, 23.75], [-3.94, 5.5, 25.7], [-1.99, 9.65, 25.71], [-2.02, 8.18, 27.6], [-3.96, 6.78, 27.72], [-4.07, 5.46, 29.77], [-2.1, 9.51, 29.56], [-1.95, 9.17, 6.9], [0.01, 6.05, 6.93], [-5.86, 8.28, 8.15], [-3.9, 6.93, 8.13], [-7.81, 5.53, 10.07], [1.96, 4.15, 10.07], [-5.86, 8.3, 12.02], [0.0, 1.38, 12.02], [0.0, 0.0, 13.98], [1.96, 4.15, 13.98], [1.96, 2.77, 15.93], [0.0, 1.38, 15.93], [-0.0, 5.53, 17.89], [1.96, 4.15, 17.89], [-5.87, 8.3, 19.84], [-0.0, 1.38, 19.84], [0.0, 0.0, 21.8], [1.96, 4.15, 21.8], [-5.87, 8.3, 23.75], [-0.0, 1.38, 23.75], [0.01, 0.04, 25.72], [1.99, 4.16, 25.72], [-5.8, 8.36, 27.73], [0.05, 1.47, 27.66], [-7.69, 5.7, 29.62], [1.99, 4.29, 29.7], [1.96, 3.64, 6.9], [-3.9, 6.05, 6.93], [-1.95, 2.75, 8.15], [0.01, 1.4, 8.13], [0.01, 5.53, 10.07], [-1.95, 4.15, 10.07], [-1.95, 2.77, 12.02], [0.0, 6.91, 12.02], [-0.0, 5.53, 13.98], [-1.96, 4.15, 13.98], [-1.96, 2.77, 15.93], [-0.0, 6.91, 15.93], [-3.91, 5.53, 17.89], [-1.96, 4.15, 17.89], [-1.96, 2.77, 19.84], [0.0, 6.91, 19.84], [-0.0, 5.53, 21.8], [-1.96, 4.15, 21.8], [-1.96, 2.77, 23.75], [0.0, 6.91, 23.75], [0.02, 5.52, 25.7], [-1.96, 4.15, 25.72], [-1.97, 2.77, 27.68], [-0.02, 6.9, 27.64], [-0.01, 5.7, 29.7], [-1.88, 4.11, 29.69], [-1.95, 3.64, 6.9], [0.01, 0.52, 6.93], [-1.23, 7.77, 43.5], [-4.24, 8.4, 43.26], [0.38, 5.17, 42.7], [-2.57, 5.93, 42.64], [-3.89, 7.03, 40.75], [-0.99, 7.72, 40.57], [-2.15, 4.45, 39.99], [0.75, 5.11, 39.8], [-0.56, 6.28, 38.03], [-3.53, 6.96, 37.85], [-4.68, 3.68, 37.25], [-1.79, 4.36, 37.06], [-3.11, 5.55, 35.3], [-0.21, 6.22, 35.12], [-3.31, 8.46, 34.5], [-4.3, 3.61, 34.37], [0.18, 4.74, 32.65], [-2.73, 5.55, 32.37], [-0.05, 7.86, 31.72], [-2.89, 8.46, 31.57], [0.73, 2.24, 43.5], [-2.28, 2.87, 43.26], [-5.48, 5.17, 42.7], [3.3, 5.93, 42.64], [-1.94, 1.5, 40.75], [0.96, 2.19, 40.57], [-4.1, 9.98, 39.99], [-5.11, 5.11, 39.8], [-6.42, 6.28, 38.03], [-1.57, 1.43, 37.85], [1.19, 3.68, 37.25], [-3.74, 9.89, 37.06], [2.75, 5.52, 35.28], [-6.08, 6.23, 35.12], [-1.38, 2.92, 34.52], [1.54, 3.57, 34.31], [-5.65, 4.73, 32.7], [3.02, 5.43, 32.31], [-5.93, 7.62, 31.63], [-1.08, 2.93, 31.63]], "relaxed_positions_A": [[-1.95, 8.28, 8.15], [0.01, 6.93, 8.13], [-3.9, 5.53, 10.07], [-5.86, 4.15, 10.07], [-1.95, 8.3, 12.02], [-3.91, 6.91, 12.02], [-3.91, 5.53, 13.98], [-1.96, 9.68, 13.98], [-1.96, 8.3, 15.93], [-3.91, 6.91, 15.93], [-3.91, 11.06, 17.89], [-1.96, 9.68, 17.89], [-1.96, 8.3, 19.84], [-3.91, 6.91, 19.84], [-3.91, 5.53, 21.8], [-1.96, 9.68, 21.8], [-1.96, 8.3, 23.75], [-3.91, 6.91, 23.75], [-3.95, 5.5, 25.7], [-1.99, 9.65, 25.71], [-2.02, 8.19, 27.61], [-3.96, 6.79, 27.7], [-4.08, 5.48, 29.78], [-2.11, 9.52, 29.56], [-1.95, 9.17, 6.9], [0.01, 6.05, 6.93], [-5.86, 8.28, 8.15], [-3.9, 6.93, 8.13], [-7.81, 5.53, 10.07], [1.96, 4.15, 10.07], [-5.86, 8.3, 12.02], [0.0, 1.38, 12.02], [0.0, 0.0, 13.98], [1.96, 4.15, 13.98], [1.96, 2.77, 15.93], [0.0, 1.38, 15.93], [0.0, 5.53, 17.89], [1.96, 4.15, 17.89], [-5.87, 8.3, 19.84], [0.0, 1.38, 19.84], [0.0, 0.0, 21.8], [1.96, 4.15, 21.8], [-5.87, 8.3, 23.75], [0.0, 1.38, 23.75], [0.01, 0.04, 25.72], [1.99, 4.17, 25.72], [-5.8, 8.37, 27.72], [0.05, 1.48, 27.65], [-7.69, 5.72, 29.62], [2.01, 4.3, 29.7], [1.96, 3.64, 6.9], [-3.9, 6.05, 6.93], [-1.95, 2.75, 8.15], [0.01, 1.4, 8.13], [0.01, 5.53, 10.07], [-1.95, 4.15, 10.07], [-1.95, 2.77, 12.02], [0.0, 6.91, 12.02], [0.0, 5.53, 13.98], [-1.96, 4.15, 13.98], [-1.96, 2.77, 15.93], [0.0, 6.91, 15.93], [-3.91, 5.53, 17.89], [-1.96, 4.15, 17.89], [-1.96, 2.77, 19.84], [0.0, 6.91, 19.84], [0.0, 5.53, 21.8], [-1.96, 4.15, 21.8], [-1.96, 2.77, 23.75], [0.0, 6.91, 23.75], [0.02, 5.52, 25.7], [-1.96, 4.16, 25.72], [-1.98, 2.77, 27.68], [-0.02, 6.91, 27.65], [-0.01, 5.68, 29.69], [-1.88, 4.12, 29.68], [-1.95, 3.64, 6.9], [0.01, 0.52, 6.93], [-1.17, 7.77, 43.52], [-4.19, 8.4, 43.28], [0.44, 5.17, 42.71], [-2.52, 5.92, 42.66], [-3.84, 7.02, 40.77], [-0.94, 7.72, 40.59], [-2.1, 4.44, 40.01], [0.81, 5.1, 39.82], [-0.5, 6.28, 38.05], [-3.47, 6.96, 37.86], [-4.63, 3.67, 37.26], [-1.74, 4.36, 37.08], [-3.09, 5.54, 35.3], [-0.19, 6.2, 35.13], [-3.31, 8.45, 34.49], [-4.29, 3.59, 34.37], [0.18, 4.74, 32.66], [-2.75, 5.53, 32.36], [-0.06, 7.88, 31.69], [-2.92, 8.44, 31.58], [0.78, 2.24, 43.52], [-2.23, 2.87, 43.28], [-5.43, 5.17, 42.71], [3.35, 5.92, 42.66], [-1.89, 1.49, 40.77], [1.01, 2.18, 40.59], [-4.05, 9.97, 40.01], [-5.06, 5.1, 39.82], [-6.37, 6.28, 38.05], [-1.52, 1.43, 37.86], [1.24, 3.67, 37.26], [-3.69, 9.89, 37.08], [2.76, 5.51, 35.28], [-6.07, 6.21, 35.12], [-1.38, 2.92, 34.52], [1.55, 3.53, 34.31], [-5.66, 4.73, 32.7], [3.0, 5.42, 32.28], [-5.95, 7.61, 31.63], [-1.09, 2.94, 31.64]], "largest_force_eV_per_A": 0.031}, "notes_on_the_results": {"warnings": ["Alone, the slab of SiGe has states deep in its gap, as a face that isn't fully reconstructed does. Its bare levels, the dipole and the work may therefore be far from a real surface's, and so may the line-up where the crystals hardly bond.", "The Fermi level has reached r²SCAN's own valence band, whose carriers hold it back, so the barriers are less sure. The edges are read just behind the relaxed atoms."]}, "run_times": ["structure search with the learned potential PET-MAD and D3 (118 atoms): 309 s on 16 vCPUs (AMD EPYC).", "r²SCAN+rVV10 potentials and edges of a bulk crystal in our DFT code (2 atoms): 3 s on 16 vCPUs (AMD EPYC).", "HSE06 band edges of a bulk crystal in our DFT code (2 atoms): 4 s on 16 vCPUs (AMD EPYC).", "r²SCAN+rVV10 relaxation of a slab in our DFT code, 3 runs (40 to 118 atoms): 30 to 215 s each on 16 vCPUs (AMD EPYC).", "r²SCAN+rVV10 single point of a slab in our DFT code, 3 runs (40 to 118 atoms): 31 to 296 s each on 16 vCPUs (AMD EPYC)."]}